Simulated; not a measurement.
{"material": "I4/mmm Ba₂HfS₄(110) on P6₃/mmc WS₂(0001)", "family": "junctions of semiconductors and insulators", "design": {"substrate": "WS2", "film": "Ba2HfS4", "fit": 1}, "method": "One abrupt interface between two stoichiometric slabs in vacuum, at 0 K, with the film strained to the substrate. Indices are on the axes of each space group's standard setting. Each crystal was relaxed beforehand in r²SCAN+rVV10 in VASP. The learned potential PET-MAD ranked its faces and endings, and with D3 chose the arrangement, and but for magnetic metals and some other magnets set the film's thinning and inner displacements and each slab's far face, which DFT holds as they are. r²SCAN+rVV10 in our DFT code (PAW, 480 eV, dipole correction) relaxed up to 6 Å on each side of the interface, and the same atoms of each slab alone, for up to three pairs of endings. The values are those of the pair with the highest work of separation less the cost of its two cuts, which is the potential's less what the bare slabs gain in DFT. Band edges are those of the unstrained bulk crystals in HSE06, plus any spin–orbit shift from r²SCAN in VASP, lined up by the atoms' potentials in each slab's middle, and followed to the interface along any field there.", "check_against_measurements": {"summary": "The valence offsets were compared with published measurements on 103 pairs, whatever face was measured, and the conduction offsets on 40, many of them derived from measured gaps. They were 0.91 and 0.93 eV off (root mean square). Half of the valence offsets were within 0.38 eV, but 19 missed by over 1 eV, and the worst by 3.9 eV. Sorted afterwards, those with a face that is said to be made neutral by a partly filled plane, or with a warning of a field, did no better than predicting no change, and those with a gap of over 6 eV were about 1.2 eV off. The work and the dipole are unchecked. About a fifth of the library was added after this comparison: most of its magnets, ordered alloys and semimetals, every crystal of over 24 atoms, and those with Pr, Nd or a noble gas.", "properties": {"valence offset": {"bar": "missed, with a mean error in a change of 0.92 eV, against a bar of 0.35 and 1.76 for predicting no change", "least_change_taken_as_resolved": "0.95 eV"}, "conduction offset": {"bar": "missed, with a mean error in a change of 0.70 eV, against a bar of 0.35 and 1.42 for predicting no change", "least_change_taken_as_resolved": "0.95 eV"}}}, "known_limit": "Our DFT code often warns that a k-mesh, which is shifted off Γ, lacks the crystal's symmetry. For 107 bulk crystals with that warning, the HSE06 gaps were within 0.1 eV of VASP's. Its effect on the slabs is untested.", "warnings": ["Nothing tests how far the two crystals would react in time, or whether this interface could be grown. Other faces, endings or oxygen contents can give very different values."], "caution": "Some of these results are doubtful; see the notes after them.", "substrate": {"formula": "WS2", "space_group": "P6_3/mmc", "lattice_lengths_A": [3.167, 3.167, 12.419], "face": "(0001)", "cells_in_the_ending": 1, "outer_planes_before_relaxing": "S, W at 1.6 Å", "on_the_relaxed_bare_face": "each element's outermost atom lies at a depth of 0.0 Å for S and 1.6 Å for W", "hse06_gap_eV": 1.5, "r2scan_rvv10_gap_without_spin_orbit_coupling_eV": 1.11, "spin_orbit_coupling_included": true, "bare_ionisation_energy_eV": 5.46, "bare_electron_affinity_eV": 3.95}, "film": {"formula": "Ba2HfS4", "space_group": "I4/mmm", "lattice_lengths_A": [4.922, 4.922, 15.737], "face": "(110)", "cells_in_the_ending": 1, "outer_planes_before_relaxing": "S, Ba₂HfS₂ at 1.7 Å (the cut goes through a plane of S₂, and leaves it partly filled, with S)", "on_the_relaxed_bare_face": "each element's outermost atom lies at a depth of 0.0 Å for S, 1.4 Å for Hf and 1.7 Å for Ba", "note": "The lattice lengths are the unstrained crystal's, and the bare levels the strained film's.", "hse06_gap_eV": 1.62, "r2scan_rvv10_gap_without_spin_orbit_coupling_eV": 1.15, "spin_orbit_coupling_included": true, "bare_ionisation_energy_eV": 6.51, "bare_electron_affinity_eV": 4.89}, "fit": "2 cells of Ba₂HfS₄(110) on 12 of WS₂(0001), with [1-11] along [5-4-10], in 104.3 Å² and 242 atoms; the film is strained by −0.4% and −4.4% in the plane and +1.9% along its normal", "values": {"valence_offset_eV": -0.91, "conduction_offset_eV": -0.79, "work_of_separation_J_per_m2": 0.22, "shortest_distance_across_A": 3.16, "interface_dipole_eV": 0.15, "alignment": "staggered (type II), with the lower conduction edge in Ba₂HfS₄ and the higher valence edge in WS₂"}, "standard_errors": {}, "definitions": {"valence_offset_eV": "The film's valence edge less the substrate's.", "conduction_offset_eV": "The film's conduction edge less the substrate's.", "work_of_separation_J_per_m2": "The energy to part the interface into two relaxed slabs, with the film still strained.", "shortest_distance_across_A": "The shortest distance between an atom of the substrate and one of the film.", "interface_dipole_eV": "How far joining raises the film's levels against the substrate's, from where a common vacuum level puts them."}, "search": ["the learned potential PET-MAD, with D3's dispersion, relaxed 32 placings, and has a work of separation of 0.28 J/m² for this one", "WS₂ ends, before relaxing and in one cell of its face, in S, W at 1.6 Å", "Ba₂HfS₄ ends, before relaxing and in one cell of its face, in S, Ba₂HfS₂ at 1.7 Å (the cut goes through a plane of S₂, and leaves it partly filled, with S)"], "other_endings": [], "bonding": "shortest distance across 3.16 Å (S–S, the film's atom first); contacts within 1.17 times their covalent radii and 0.7 Å of both atoms' shortest: none", "structure": {"cell_A": [[-1.584, 8.229, 0.0], [-12.67, 0.0, 0.0], [0.0, 0.0, 64.0]], "symbols": "S W S S W S S W S S W S S W S S W S S W S S W S S W S S W S S W S S W S S W S S W S S W S S W S S W S S W S S W S S W S S W S S W S S W S S W S S W S S W S S W S S W S S W S S W S S W S S W S S W S S W S S W S S W S S W S S W S S W S S W S S W S S W S S W S S W S S W S S W S S W S S W S S Ba Ba Hf S S S S Ba Ba Hf S S S S Ba Ba Hf S S S S Ba Ba Hf S S S S Ba Ba Hf S S S S Ba Ba Hf S S S S Ba Ba Hf S S S S Ba Ba Hf S S S S Ba Ba Hf S S S S Ba Ba Hf S S S S Ba Ba Hf S S S S Ba Ba Hf S S S S Ba Ba Hf S S S S Ba Ba Hf S S S", "substrate_atoms": 144, "positions_from_the_learned_potential_A": [[-7.92, 0.91, 7.71], [-9.5, 1.83, 9.27], [-7.92, 0.91, 10.83], [-9.5, 1.83, 13.88], [-7.92, 0.91, 15.44], [-9.5, 1.83, 17.01], [-7.92, 0.91, 20.09], [-9.5, 1.83, 21.65], [-7.92, 0.91, 23.22], [-9.49, 1.84, 26.24], [-7.92, 0.92, 27.81], [-9.49, 1.85, 29.36], [-9.5, 3.66, 7.71], [-11.09, 4.57, 9.27], [-9.5, 3.66, 10.83], [-11.09, 4.57, 13.88], [-9.5, 3.66, 15.44], [-11.09, 4.57, 17.01], [-9.5, 3.66, 20.09], [-11.09, 4.57, 21.65], [-9.5, 3.66, 23.22], [-11.09, 4.59, 26.26], [-9.49, 3.66, 27.81], [-11.07, 4.56, 29.37], [-11.08, 6.4, 7.71], [-12.67, 7.31, 9.27], [-11.09, 6.4, 10.83], [-12.67, 7.31, 13.88], [-11.09, 6.4, 15.44], [-12.67, 7.31, 17.01], [-11.09, 6.4, 20.09], [-12.67, 7.31, 21.65], [-11.09, 6.4, 23.22], [-12.67, 7.31, 26.27], [-11.08, 6.41, 27.84], [-12.66, 7.34, 29.38], [-4.75, 0.91, 7.71], [-6.34, 1.83, 9.27], [-4.75, 0.91, 10.83], [-6.33, 1.83, 13.88], [-4.75, 0.91, 15.44], [-6.33, 1.83, 17.01], [-4.75, 0.91, 20.09], [-6.33, 1.83, 21.65], [-4.75, 0.91, 23.22], [-6.32, 1.83, 26.27], [-4.74, 0.92, 27.85], [-6.35, 1.83, 29.38], [-6.33, 3.66, 7.71], [-7.92, 4.57, 9.27], [-6.33, 3.66, 10.83], [-7.92, 4.57, 13.88], [-6.33, 3.66, 15.44], [-7.92, 4.57, 17.01], [-6.33, 3.66, 20.09], [-7.92, 4.57, 21.65], [-6.33, 3.66, 23.22], [-7.9, 4.59, 26.27], [-6.32, 3.66, 27.84], [-7.92, 4.57, 29.39], [-7.92, 6.4, 7.71], [-9.5, 7.31, 9.27], [-7.92, 6.4, 10.83], [-9.5, 7.31, 13.88], [-7.92, 6.4, 15.44], [-9.5, 7.31, 17.01], [-7.92, 6.4, 20.09], [-9.5, 7.31, 21.65], [-7.92, 6.4, 23.22], [-9.49, 7.31, 26.27], [-7.91, 6.42, 27.85], [-9.51, 7.33, 29.4], [-1.58, 0.91, 7.71], [-3.17, 1.83, 9.27], [-1.58, 0.91, 10.83], [-3.17, 1.83, 13.88], [-1.58, 0.91, 15.44], [-3.17, 1.83, 17.01], [-1.58, 0.91, 20.09], [-3.17, 1.83, 21.65], [-1.58, 0.91, 23.22], [-3.16, 1.83, 26.27], [-1.57, 0.92, 27.83], [-3.14, 1.83, 29.38], [-3.17, 3.66, 7.71], [-4.75, 4.57, 9.27], [-3.17, 3.66, 10.83], [-4.75, 4.57, 13.88], [-3.17, 3.66, 15.44], [-4.75, 4.57, 17.01], [-3.17, 3.66, 20.09], [-4.75, 4.57, 21.65], [-3.17, 3.66, 23.22], [-4.74, 4.58, 26.28], [-3.16, 3.66, 27.84], [-4.75, 4.56, 29.41], [-4.75, 6.4, 7.71], [-6.34, 7.31, 9.27], [-4.75, 6.4, 10.83], [-6.33, 7.31, 13.88], [-4.75, 6.4, 15.44], [-6.33, 7.31, 17.01], [-4.75, 6.4, 20.09], [-6.33, 7.31, 21.65], [-4.75, 6.4, 23.22], [-6.32, 7.32, 26.29], [-4.75, 6.4, 27.86], [-6.33, 7.33, 29.43], [-11.08, 0.91, 7.71], [-12.67, 1.83, 9.27], [-11.09, 0.91, 10.83], [-12.67, 1.83, 13.88], [-11.09, 0.91, 15.44], [-12.67, 1.83, 17.01], [-11.09, 0.91, 20.09], [-12.67, 1.83, 21.65], [-11.09, 0.91, 23.22], [-12.66, 1.84, 26.26], [-11.08, 0.93, 27.81], [-12.65, 1.84, 29.4], [-12.67, 3.66, 7.71], [-1.58, 4.57, 9.27], [-12.67, 3.66, 10.83], [-1.58, 4.57, 13.88], [-12.67, 3.66, 15.44], [-1.58, 4.57, 17.01], [-12.67, 3.66, 20.09], [-1.58, 4.57, 21.65], [-12.67, 3.66, 23.22], [-1.58, 4.58, 26.28], [-12.66, 3.66, 27.83], [-1.57, 4.58, 29.41], [-1.58, 6.4, 7.71], [-3.17, 7.31, 9.27], [-1.58, 6.4, 10.83], [-3.17, 7.31, 13.88], [-1.58, 6.4, 15.44], [-3.17, 7.31, 17.01], [-1.58, 6.4, 20.09], [-3.17, 7.31, 21.65], [-1.58, 6.4, 23.22], [-3.16, 7.31, 26.28], [-1.58, 6.4, 27.84], [-3.15, 7.33, 29.41], [-4.79, 2.28, 56.29], [-7.09, 3.33, 54.52], [-6.09, 7.98, 54.53], [-10.41, 7.52, 54.86], [-8.54, 5.95, 54.88], [-4.2, 5.67, 54.95], [-7.19, 0.53, 53.03], [-4.35, 2.63, 52.86], [-4.23, 5.3, 51.13], [-8.9, 6.04, 51.14], [-5.85, 1.5, 51.23], [-5.88, 7.75, 51.19], [-7.26, 3.59, 51.17], [-4.42, 2.56, 49.42], [-7.19, 0.5, 49.41], [-7.04, 3.24, 47.64], [-6.15, 8.04, 47.64], [-10.16, 7.7, 47.64], [-8.68, 5.69, 47.64], [-4.51, 5.6, 47.64], [-7.19, 0.5, 45.87], [-4.42, 2.56, 45.87], [-4.27, 5.3, 44.09], [-8.92, 5.99, 44.09], [-5.81, 1.53, 44.09], [-5.91, 7.75, 44.1], [-7.28, 3.54, 44.1], [-4.42, 2.56, 42.32], [-7.19, 0.5, 42.32], [-7.04, 3.24, 40.55], [-6.15, 8.04, 40.55], [-10.16, 7.7, 40.55], [-8.68, 5.69, 40.55], [-4.51, 5.6, 40.55], [-7.19, 0.5, 38.78], [-4.42, 2.56, 38.77], [-4.28, 5.48, 37.31], [-8.97, 6.09, 36.99], [-5.98, 1.68, 36.89], [-5.98, 7.9, 36.85], [-7.42, 3.61, 37.4], [-4.6, 3.11, 35.38], [-7.26, 0.89, 34.95], [-7.31, 3.24, 32.63], [-6.01, 7.81, 33.73], [-10.37, 7.46, 33.43], [-8.5, 5.84, 33.75], [-4.11, 5.59, 32.59], [-4.63, 2.07, 32.05], [-11.92, 6.39, 56.29], [-1.55, 7.45, 54.52], [-11.63, 3.86, 54.53], [-3.29, 3.4, 54.86], [-1.41, 1.83, 54.88], [-9.74, 1.55, 54.95], [-1.64, 4.64, 53.03], [-11.48, 6.74, 52.86], [-9.77, 1.18, 51.13], [-1.78, 1.93, 51.14], [-12.98, 5.61, 51.23], [-11.42, 3.64, 51.19], [-1.71, 7.7, 51.17], [-11.55, 6.67, 49.42], [-1.65, 4.61, 49.41], [-1.5, 7.36, 47.64], [-11.7, 3.93, 47.64], [-3.04, 3.58, 47.64], [-1.56, 1.57, 47.64], [-10.05, 1.48, 47.64], [-1.65, 4.62, 45.87], [-11.55, 6.67, 45.87], [-9.81, 1.18, 44.09], [-1.8, 1.87, 44.09], [-12.93, 5.64, 44.09], [-11.45, 3.63, 44.1], [-1.74, 7.65, 44.1], [-11.55, 6.67, 42.32], [-1.65, 4.61, 42.32], [-1.5, 7.36, 40.55], [-11.7, 3.93, 40.55], [-3.04, 3.58, 40.55], [-1.56, 1.57, 40.55], [-10.05, 1.48, 40.55], [-1.65, 4.62, 38.78], [-11.55, 6.67, 38.77], [-9.84, 1.32, 37.32], [-1.88, 1.98, 36.97], [-13.09, 5.78, 36.92], [-11.53, 3.75, 36.92], [-1.85, 7.74, 37.36], [-11.66, 7.13, 35.4], [-1.7, 4.96, 34.99], [-1.57, 7.42, 32.63], [-11.65, 3.57, 33.83], [-3.29, 3.47, 33.43], [-1.51, 1.7, 33.68], [-9.83, 1.3, 32.64], [-11.64, 5.97, 32.1]], "relaxed_positions_A": [[-7.92, 0.91, 7.71], [-9.5, 1.83, 9.27], [-7.92, 0.91, 10.83], [-9.5, 1.83, 13.88], [-7.92, 0.91, 15.44], [-9.5, 1.83, 17.01], [-7.92, 0.91, 20.09], [-9.5, 1.83, 21.65], [-7.92, 0.91, 23.22], [-9.49, 1.83, 26.26], [-7.92, 0.91, 27.83], [-9.5, 1.83, 29.39], [-9.5, 3.66, 7.71], [-11.09, 4.57, 9.27], [-9.5, 3.66, 10.83], [-11.09, 4.57, 13.88], [-9.5, 3.66, 15.44], [-11.09, 4.57, 17.01], [-9.5, 3.66, 20.09], [-11.09, 4.57, 21.65], [-9.5, 3.66, 23.22], [-11.08, 4.58, 26.28], [-9.5, 3.65, 27.83], [-11.08, 4.56, 29.4], [-11.08, 6.4, 7.71], [-12.67, 7.31, 9.27], [-11.09, 6.4, 10.83], [-12.67, 7.31, 13.88], [-11.09, 6.4, 15.44], [-12.67, 7.31, 17.01], [-11.09, 6.4, 20.09], [-12.67, 7.31, 21.65], [-11.09, 6.4, 23.22], [-12.67, 7.31, 26.27], [-11.09, 6.4, 27.85], [-12.68, 7.34, 29.39], [-4.75, 0.91, 7.71], [-6.34, 1.83, 9.27], [-4.75, 0.91, 10.83], [-6.33, 1.83, 13.88], [-4.75, 0.91, 15.44], [-6.33, 1.83, 17.01], [-4.75, 0.91, 20.09], [-6.33, 1.83, 21.65], [-4.75, 0.91, 23.22], [-6.32, 1.83, 26.29], [-4.75, 0.91, 27.86], [-6.36, 1.82, 29.4], [-6.33, 3.66, 7.71], [-7.92, 4.57, 9.27], [-6.33, 3.66, 10.83], [-7.92, 4.57, 13.88], [-6.33, 3.66, 15.44], [-7.92, 4.57, 17.01], [-6.33, 3.66, 20.09], [-7.92, 4.57, 21.65], [-6.33, 3.66, 23.22], [-7.91, 4.58, 26.29], [-6.33, 3.65, 27.85], [-7.92, 4.56, 29.42], [-7.92, 6.4, 7.71], [-9.5, 7.31, 9.27], [-7.92, 6.4, 10.83], [-9.5, 7.31, 13.88], [-7.92, 6.4, 15.44], [-9.5, 7.31, 17.01], [-7.92, 6.4, 20.09], [-9.5, 7.31, 21.65], [-7.92, 6.4, 23.22], [-9.49, 7.3, 26.29], [-7.92, 6.4, 27.87], [-9.51, 7.32, 29.42], [-1.58, 0.91, 7.71], [-3.17, 1.83, 9.27], [-1.58, 0.91, 10.83], [-3.17, 1.83, 13.88], [-1.58, 0.91, 15.44], [-3.17, 1.83, 17.01], [-1.58, 0.91, 20.09], [-3.17, 1.83, 21.65], [-1.58, 0.91, 23.22], [-3.17, 1.83, 26.29], [-1.58, 0.91, 27.84], [-3.14, 1.82, 29.4], [-3.17, 3.66, 7.71], [-4.75, 4.57, 9.27], [-3.17, 3.66, 10.83], [-4.75, 4.57, 13.88], [-3.17, 3.66, 15.44], [-4.75, 4.57, 17.01], [-3.17, 3.66, 20.09], [-4.75, 4.57, 21.65], [-3.17, 3.66, 23.22], [-4.75, 4.57, 26.3], [-3.17, 3.65, 27.86], [-4.75, 4.56, 29.42], [-4.75, 6.4, 7.71], [-6.34, 7.31, 9.27], [-4.75, 6.4, 10.83], [-6.33, 7.31, 13.88], [-4.75, 6.4, 15.44], [-6.33, 7.31, 17.01], [-4.75, 6.4, 20.09], [-6.33, 7.31, 21.65], [-4.75, 6.4, 23.22], [-6.33, 7.31, 26.31], [-4.75, 6.4, 27.87], [-6.33, 7.32, 29.44], [-11.08, 0.91, 7.71], [-12.67, 1.83, 9.27], [-11.09, 0.91, 10.83], [-12.67, 1.83, 13.88], [-11.09, 0.91, 15.44], [-12.67, 1.83, 17.01], [-11.09, 0.91, 20.09], [-12.67, 1.83, 21.65], [-11.09, 0.91, 23.22], [-12.67, 1.84, 26.27], [-11.08, 0.92, 27.82], [-12.66, 1.83, 29.4], [-12.67, 3.66, 7.71], [-1.58, 4.57, 9.27], [-12.67, 3.66, 10.83], [-1.58, 4.57, 13.88], [-12.67, 3.66, 15.44], [-1.58, 4.57, 17.01], [-12.67, 3.66, 20.09], [-1.58, 4.57, 21.65], [-12.67, 3.66, 23.22], [-1.59, 4.57, 26.29], [-12.67, 3.66, 27.84], [-1.58, 4.57, 29.42], [-1.58, 6.4, 7.71], [-3.17, 7.31, 9.27], [-1.58, 6.4, 10.83], [-3.17, 7.31, 13.88], [-1.58, 6.4, 15.44], [-3.17, 7.31, 17.01], [-1.58, 6.4, 20.09], [-3.17, 7.31, 21.65], [-1.58, 6.4, 23.22], [-3.17, 7.3, 26.29], [-1.58, 6.4, 27.85], [-3.15, 7.32, 29.42], [-4.79, 2.28, 56.44], [-7.1, 3.34, 54.67], [-6.09, 7.98, 54.67], [-10.41, 7.52, 55.0], [-8.54, 5.95, 55.03], [-4.2, 5.67, 55.09], [-7.19, 0.53, 53.17], [-4.35, 2.64, 53.0], [-4.23, 5.3, 51.27], [-8.91, 6.05, 51.28], [-5.86, 1.5, 51.38], [-5.88, 7.76, 51.34], [-7.26, 3.59, 51.32], [-4.42, 2.56, 49.56], [-7.19, 0.5, 49.56], [-7.04, 3.25, 47.79], [-6.16, 8.05, 47.79], [-10.16, 7.7, 47.79], [-8.69, 5.69, 47.79], [-4.51, 5.6, 47.79], [-7.19, 0.51, 46.02], [-4.42, 2.56, 46.01], [-4.27, 5.3, 44.24], [-8.93, 5.99, 44.24], [-5.81, 1.53, 44.24], [-5.91, 7.75, 44.24], [-7.28, 3.54, 44.24], [-4.42, 2.56, 42.47], [-7.19, 0.5, 42.46], [-7.04, 3.25, 40.69], [-6.16, 8.05, 40.69], [-10.16, 7.7, 40.69], [-8.69, 5.69, 40.69], [-4.51, 5.6, 40.69], [-7.19, 0.51, 38.92], [-4.42, 2.56, 38.92], [-4.3, 5.43, 37.42], [-8.96, 6.11, 37.09], [-5.95, 1.64, 37.07], [-5.92, 7.9, 36.98], [-7.41, 3.62, 37.42], [-4.63, 3.02, 35.47], [-7.28, 0.7, 35.25], [-7.23, 3.24, 33.4], [-6.02, 7.91, 33.8], [-10.41, 7.5, 33.51], [-8.51, 5.94, 33.72], [-4.06, 5.71, 32.84], [-4.72, 2.19, 32.14], [-11.92, 6.4, 56.44], [-1.55, 7.45, 54.67], [-11.63, 3.87, 54.67], [-3.29, 3.41, 55.0], [-1.42, 1.84, 55.03], [-9.74, 1.56, 55.09], [-1.65, 4.65, 53.17], [-11.48, 6.75, 53.0], [-9.78, 1.19, 51.27], [-1.78, 1.93, 51.28], [-12.98, 5.62, 51.38], [-11.42, 3.64, 51.34], [-1.71, 7.71, 51.32], [-11.55, 6.68, 49.56], [-1.65, 4.62, 49.56], [-1.5, 7.36, 47.79], [-11.7, 3.93, 47.79], [-3.04, 3.59, 47.79], [-1.56, 1.58, 47.79], [-10.05, 1.49, 47.79], [-1.65, 4.62, 46.02], [-11.55, 6.68, 46.01], [-9.81, 1.19, 44.24], [-1.8, 1.88, 44.24], [-12.94, 5.65, 44.24], [-11.46, 3.64, 44.24], [-1.74, 7.66, 44.24], [-11.55, 6.68, 42.47], [-1.65, 4.62, 42.46], [-1.5, 7.36, 40.69], [-11.7, 3.93, 40.69], [-3.04, 3.59, 40.69], [-1.56, 1.58, 40.69], [-10.05, 1.49, 40.69], [-1.65, 4.62, 38.92], [-11.55, 6.68, 38.92], [-9.84, 1.27, 37.39], [-1.88, 1.99, 37.08], [-13.06, 5.73, 37.1], [-11.49, 3.73, 37.05], [-1.81, 7.76, 37.34], [-11.63, 6.98, 35.49], [-1.75, 4.82, 35.28], [-1.56, 7.44, 33.47], [-11.67, 3.71, 33.9], [-3.32, 3.5, 33.53], [-1.53, 1.8, 33.73], [-9.77, 1.46, 32.95], [-11.8, 6.14, 32.18]], "largest_force_eV_per_A": 0.045}, "notes_on_the_results": {"warnings": ["Ba₂HfS₄'s bare levels, and so the dipole, are those of its partly filled plane, and may be far from a real surface's. So may the line-up, where the crystals hardly bond."]}, "run_times": ["structure search with the learned potential PET-MAD and D3 (242 atoms): 376 s on 16 vCPUs (AMD EPYC).", "r²SCAN+rVV10 potentials and edges of a bulk crystal in our DFT code, 2 runs (6 to 7 atoms): 7 to 10 s each on 16 vCPUs (AMD EPYC).", "HSE06 band edges of a bulk crystal in our DFT code, 2 runs (6 to 7 atoms): 9 to 10 s each on 16 vCPUs (AMD EPYC).", "r²SCAN+rVV10 relaxation of a slab in our DFT code, 3 runs (98 to 242 atoms): 70 to 1,152 s each on 16 vCPUs (AMD EPYC, Intel Xeon).", "r²SCAN+rVV10 single point of a slab in our DFT code (242 atoms): 610 s on 60 vCPUs (Intel Xeon).", "r²SCAN+rVV10 single point of a slab in our DFT code, 2 runs (98 to 144 atoms): 85 to 128 s each on 16 vCPUs (AMD EPYC)."]}